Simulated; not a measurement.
{"material": "R-3m SrZrN₂(10-14) on Pnma GdAlO₃(100)", "family": "junctions of semiconductors and insulators", "design": {"substrate": "GdAlO3", "film": "SrZrN2", "fit": 1}, "method": "One abrupt interface between two stoichiometric slabs in vacuum, at 0 K, with the film strained to the substrate. Indices are on the axes of each space group's standard setting. Each crystal was relaxed beforehand in r²SCAN+rVV10 in VASP. The learned potential PET-MAD ranked its faces and endings, and with D3 chose the arrangement, and but for magnetic metals and some other magnets set the film's thinning and inner displacements and each slab's far face, which DFT holds as they are. r²SCAN+rVV10 in our DFT code (PAW, 480 eV, dipole correction) relaxed up to 6 Å on each side of the interface, and the same atoms of each slab alone, for up to three pairs of endings. The values are those of the pair with the highest work of separation less the cost of its two cuts, which is the potential's less what the bare slabs gain in DFT. Band edges are those of the unstrained bulk crystals in HSE06, plus any spin–orbit shift from r²SCAN in VASP, lined up by the atoms' potentials in each slab's middle, and followed to the interface along any field there.", "check_against_measurements": {"summary": "The valence offsets were compared with published measurements on 103 pairs, whatever face was measured, and the conduction offsets on 40, many of them derived from measured gaps. They were 0.91 and 0.93 eV off (root mean square). Half of the valence offsets were within 0.38 eV, but 19 missed by over 1 eV, and the worst by 3.9 eV. Sorted afterwards, those with a face that is said to be made neutral by a partly filled plane, or with a warning of a field, did no better than predicting no change, and those with a gap of over 6 eV were about 1.2 eV off. The work and the dipole are unchecked. About a fifth of the library was added after this comparison: most of its magnets, ordered alloys and semimetals, every crystal of over 24 atoms, and those with Pr, Nd or a noble gas.", "properties": {"valence offset": {"bar": "missed, with a mean error in a change of 0.92 eV, against a bar of 0.35 and 1.76 for predicting no change", "least_change_taken_as_resolved": "0.95 eV"}, "conduction offset": {"bar": "missed, with a mean error in a change of 0.70 eV, against a bar of 0.35 and 1.42 for predicting no change", "least_change_taken_as_resolved": "0.95 eV"}}}, "known_limit": "Where our DFT code holds a lanthanide's 4f shell in the core, it uses pslibrary's PAW files with an added f projector. That projector was set by agreement with VASP, so a repeat in VASP isn't wholly independent. Our DFT code often warns that a k-mesh, which is shifted off Γ, lacks the crystal's symmetry. For 107 bulk crystals with that warning, the HSE06 gaps were within 0.1 eV of VASP's. Its effect on the slabs is untested.", "warnings": ["The 4f electrons of Gd are held in the core, as for a trivalent atom, by pslibrary's PAW files with an added f projector that was set by agreement with VASP.", "Nothing tests how far the two crystals would react in time, or whether this interface could be grown. Other faces, endings or oxygen contents can give very different values."], "substrate": {"formula": "GdAlO3", "space_group": "Pnma", "lattice_lengths_A": [5.278, 7.403, 5.214], "face": "(100)", "cells_in_the_ending": 1, "outer_planes_before_relaxing": "O₂, GdAl₂O₂ at 1.1 Å, Gd at 1.3 Å, O₂ at 2.3 Å", "on_the_relaxed_bare_face": "each element's outermost atom lies at a depth of 0.0 Å for O, 0.7 Å for Gd and 1.0 Å for Al", "hse06_gap_eV": 6.84, "r2scan_rvv10_gap_without_spin_orbit_coupling_eV": 5.81, "spin_orbit_coupling_included": true, "bare_ionisation_energy_eV": 7.83, "bare_electron_affinity_eV": 0.99}, "film": {"formula": "SrZrN2", "space_group": "R-3m", "lattice_lengths_A": [3.37, 3.37, 17.731], "face": "(10-14)", "cells_in_the_ending": 1, "outer_planes_before_relaxing": "SrZrN, N at 0.3 Å, SrZrN at 2.5 Å, N at 2.8 Å", "on_the_relaxed_bare_face": "each element's outermost atom lies at a depth of 0.0 Å for Sr, 0.2 Å for N and 0.4 Å for Zr", "note": "The lattice lengths are the unstrained crystal's, and the bare levels the strained film's.", "hse06_gap_eV": 1.15, "r2scan_rvv10_gap_without_spin_orbit_coupling_eV": 0.6, "spin_orbit_coupling_included": true, "bare_ionisation_energy_eV": 3.93, "bare_electron_affinity_eV": 2.78}, "fit": "3 cells of SrZrN₂(10-14) on 2 of GdAlO₃(100), with [20-2-1] along [010], in 77.2 Å² and 260 atoms; the film is strained by +4.6% and +3.2% in the plane and −1.6% along its normal", "values": {"valence_offset_eV": 2.76, "conduction_offset_eV": -2.93, "work_of_separation_J_per_m2": 1.41, "shortest_distance_across_A": 2.27, "interface_dipole_eV": -1.14, "alignment": "straddling (type I), with the lower conduction edge in SrZrN₂ and the higher valence edge in SrZrN₂"}, "standard_errors": {}, "definitions": {"valence_offset_eV": "The film's valence edge less the substrate's.", "conduction_offset_eV": "The film's conduction edge less the substrate's.", "work_of_separation_J_per_m2": "The energy to part the interface into two relaxed slabs, with the film still strained.", "shortest_distance_across_A": "The shortest distance between an atom of the substrate and one of the film.", "interface_dipole_eV": "How far joining raises the film's levels against the substrate's, from where a common vacuum level puts them."}, "search": ["the learned potential PET-MAD, with D3's dispersion, relaxed 32 placings, and has a work of separation of 1.50 J/m² for this one", "GdAlO₃ ends, before relaxing and in one cell of its face, in O₂, GdAl₂O₂ at 1.1 Å, Gd at 1.3 Å, O₂ at 2.3 Å", "SrZrN₂ ends, before relaxing and in one cell of its face, in SrZrN, N at 0.3 Å, SrZrN at 2.5 Å, N at 2.8 Å", "the potential has no spin, and was given Y in place of Gd"], "other_endings": [], "bonding": "shortest distance across 2.27 Å (Zr–O, the film's atom first); contacts within 1.17 times their covalent radii and 0.7 Å of both atoms' shortest: Zr–O 2.6 per nm² at 2.27–2.35 Å, N–Gd 2.6 per nm² at 2.34–2.35 Å, Sr–O 2.6 per nm² at 2.35–2.36 Å, Sr–Al 1.3 per nm² at 3.42 Å", "structure": {"cell_A": [[0.0, 7.403, 0.0], [-10.429, 0.0, 0.0], [0.0, 0.0, 56.0]], "symbols": "O O Gd O Al Al O Gd O O O O Gd O Al Al O Gd O O O O Gd O Al Al O Gd O O O O Gd O Al Al O Gd O O O O Gd O Al Al O Gd O O O O Gd O Al Al O Gd O O O O Gd O Al Al O Gd O O O O Gd O Al Al O Gd O O O O Gd O Al Al O Gd O O O O Gd O Al Al O Gd O O O O Gd O Al Al O Gd O O O O Gd O Al Al O Gd O O O O Gd O Al Al O Gd O O O O Gd O Al Al O Gd O O N Sr Zr N N Sr Zr N N Sr Zr N N Sr Zr N N Sr Zr N N Sr Zr N N Sr Zr N N Sr Zr N N Sr Zr N N Sr Zr N N Sr Zr N N Sr Zr N N Sr Zr N N Sr Zr N N Sr Zr N N Sr Zr N N Sr Zr N N Sr Zr N N Sr Zr N N Sr Zr N N Sr Zr N N Sr Zr N N Sr Zr N N Sr Zr N N Sr Zr N N Sr Zr N N Sr Zr N N Sr Zr N N Sr Zr N N Sr Zr N", "substrate_atoms": 140, "positions_from_the_learned_potential_A": [[-1.66, 3.58, 7.14], [-1.65, 0.12, 7.14], [-2.44, 5.55, 7.82], [-4.78, 1.85, 7.87], [-5.34, 0.09, 8.14], [-5.34, 3.61, 8.14], [-0.23, 5.55, 8.09], [-2.57, 1.85, 8.2], [-3.71, 4.0, 9.08], [-3.7, 7.11, 9.08], [-1.05, 3.39, 9.68], [-1.05, 0.31, 9.69], [-5.1, 5.55, 10.42], [-3.04, 1.85, 10.58], [-2.61, 0.01, 10.67], [-2.61, 3.69, 10.67], [-2.19, 5.55, 10.76], [-0.04, 1.85, 10.98], [-4.12, 4.01, 11.79], [-4.12, 7.09, 11.79], [-1.54, 3.39, 12.24], [-1.54, 0.32, 12.25], [-2.66, 5.55, 13.11], [-4.82, 1.85, 13.24], [-5.21, 0.0, 13.33], [-5.21, 3.7, 13.33], [-0.4, 5.55, 13.41], [-2.56, 1.85, 13.54], [-3.73, 4.0, 14.46], [-3.73, 7.1, 14.46], [-1.12, 3.4, 14.83], [-1.12, 0.3, 14.83], [-5.16, 5.55, 15.75], [-3.0, 1.85, 15.88], [-2.61, 0.0, 15.96], [-2.61, 3.7, 15.96], [-2.21, 5.55, 16.05], [-0.05, 1.85, 16.18], [-4.1, 4.0, 17.09], [-4.1, 7.1, 17.09], [-1.49, 3.4, 17.47], [-1.49, 0.3, 17.47], [-2.66, 5.55, 18.39], [-4.82, 1.85, 18.52], [-5.21, 0.0, 18.6], [-5.21, 3.7, 18.6], [-0.4, 5.55, 18.69], [-2.56, 1.85, 18.82], [-3.66, 4.02, 19.7], [-3.68, 7.08, 19.71], [-1.07, 3.41, 20.19], [-1.08, 0.29, 20.21], [-5.18, 5.55, 20.93], [-2.99, 1.84, 21.13], [-2.61, 7.4, 21.27], [-2.59, 3.7, 21.28], [-2.15, 5.56, 21.43], [-0.11, 1.84, 21.57], [-4.16, 4.01, 22.21], [-4.16, 7.09, 22.27], [-1.54, 3.39, 22.96], [-1.57, 0.29, 23.07], [-2.66, 5.59, 23.7], [-4.94, 1.87, 23.76], [-5.2, 7.31, 23.72], [-5.13, 3.77, 23.69], [-0.49, 5.52, 24.23], [-2.81, 1.79, 24.54], [-3.67, 3.91, 24.81], [-3.89, 7.19, 24.92], [-6.87, 3.58, 7.14], [-6.87, 0.12, 7.14], [-7.66, 5.55, 7.82], [-9.99, 1.85, 7.87], [-0.12, 0.09, 8.14], [-0.12, 3.61, 8.14], [-5.45, 5.55, 8.09], [-7.78, 1.85, 8.2], [-8.92, 4.0, 9.08], [-8.92, 7.11, 9.08], [-6.27, 3.39, 9.68], [-6.27, 0.31, 9.69], [-10.32, 5.55, 10.42], [-8.26, 1.85, 10.58], [-7.82, 0.01, 10.67], [-7.82, 3.69, 10.67], [-7.4, 5.55, 10.76], [-5.26, 1.85, 10.98], [-9.33, 4.01, 11.79], [-9.33, 7.09, 11.79], [-6.75, 3.39, 12.24], [-6.75, 0.32, 12.25], [-7.87, 5.55, 13.11], [-10.03, 1.85, 13.24], [0.0, 0.0, 13.33], [0.0, 3.7, 13.33], [-5.61, 5.55, 13.41], [-7.77, 1.85, 13.54], [-8.94, 4.0, 14.46], [-8.94, 7.1, 14.46], [-6.33, 3.4, 14.83], [-6.33, 0.3, 14.83], [-10.38, 5.55, 15.75], [-8.22, 1.85, 15.88], [-7.82, 0.0, 15.96], [-7.82, 3.7, 15.96], [-7.42, 5.55, 16.05], [-5.26, 1.85, 16.18], [-9.31, 4.0, 17.09], [-9.31, 7.1, 17.09], [-6.7, 3.4, 17.47], [-6.7, 0.3, 17.47], [-7.87, 5.55, 18.39], [-10.03, 1.85, 18.52], [0.0, 0.0, 18.6], [0.0, 3.7, 18.6], [-5.61, 5.55, 18.69], [-7.77, 1.85, 18.82], [-8.89, 4.02, 19.69], [-8.91, 7.07, 19.71], [-6.31, 3.39, 20.15], [-6.31, 0.31, 20.16], [-10.38, 5.56, 20.92], [-8.29, 1.85, 21.12], [-7.84, 0.02, 21.26], [-7.84, 3.68, 21.24], [-7.4, 5.56, 21.34], [-5.26, 1.85, 21.46], [-9.39, 4.04, 22.25], [-9.4, 7.05, 22.33], [-6.77, 3.39, 22.85], [-6.78, 0.32, 22.86], [-7.87, 5.57, 23.61], [-10.06, 1.85, 23.84], [-10.29, 7.35, 23.9], [-10.31, 3.76, 23.77], [-5.7, 5.52, 23.9], [-7.77, 1.9, 24.39], [-8.83, 3.93, 24.81], [-8.72, 7.23, 24.93], [-8.05, 5.78, 48.69], [-6.31, 3.41, 48.86], [-6.28, 7.17, 48.49], [-8.07, 1.45, 48.49], [-6.3, 7.33, 46.43], [-8.03, 5.18, 46.3], [-8.04, 1.6, 46.33], [-6.31, 3.1, 46.2], [-8.04, 1.66, 44.06], [-6.3, 6.92, 43.92], [-6.3, 3.22, 43.92], [-8.04, 4.79, 43.77], [-6.3, 3.34, 41.66], [-8.04, 1.2, 41.52], [-8.04, 4.9, 41.52], [-6.3, 6.47, 41.37], [-8.04, 5.01, 39.26], [-6.3, 2.88, 39.12], [-6.3, 6.58, 39.12], [-8.04, 0.74, 38.97], [-6.3, 6.69, 36.86], [-8.04, 4.56, 36.72], [-8.04, 0.86, 36.72], [-6.3, 2.42, 36.57], [-8.04, 0.97, 34.46], [-6.3, 6.24, 34.32], [-6.3, 2.53, 34.32], [-8.04, 4.1, 34.17], [-6.3, 2.65, 32.06], [-8.04, 0.51, 31.92], [-8.04, 4.21, 31.92], [-6.3, 5.78, 31.77], [-8.14, 4.33, 29.66], [-6.36, 2.26, 29.37], [-6.25, 6.05, 29.42], [-8.05, 0.09, 29.37], [-6.12, 5.95, 27.34], [-4.59, 3.94, 26.98], [-4.35, 7.32, 27.13], [-6.9, 1.87, 26.56], [-1.1, 5.78, 48.69], [-9.79, 3.41, 48.86], [-9.76, 7.17, 48.49], [-1.11, 1.45, 48.49], [-9.77, 7.33, 46.43], [-1.08, 5.18, 46.3], [-1.09, 1.6, 46.33], [-9.78, 3.1, 46.2], [-1.09, 1.66, 44.06], [-9.78, 6.92, 43.92], [-9.78, 3.22, 43.92], [-1.09, 4.79, 43.77], [-9.78, 3.34, 41.66], [-1.09, 1.2, 41.52], [-1.09, 4.9, 41.52], [-9.78, 6.47, 41.37], [-1.09, 5.01, 39.26], [-9.78, 2.88, 39.12], [-9.78, 6.58, 39.12], [-1.09, 0.74, 38.97], [-9.78, 6.69, 36.86], [-1.09, 4.56, 36.72], [-1.09, 0.86, 36.72], [-9.78, 2.42, 36.57], [-1.09, 0.97, 34.46], [-9.78, 6.24, 34.32], [-9.78, 2.53, 34.32], [-1.09, 4.1, 34.17], [-9.78, 2.65, 32.06], [-1.09, 0.51, 31.92], [-1.09, 4.21, 31.92], [-9.78, 5.78, 31.77], [-1.16, 4.31, 29.66], [-9.82, 2.3, 29.56], [-9.65, 5.87, 29.56], [-1.2, 0.15, 29.47], [-9.93, 6.1, 27.46], [-8.07, 4.18, 27.02], [-8.35, 0.34, 27.14], [-9.95, 1.66, 27.21], [-4.58, 5.78, 48.69], [-2.84, 3.41, 48.86], [-2.8, 7.17, 48.49], [-4.59, 1.45, 48.49], [-2.82, 7.33, 46.43], [-4.56, 5.18, 46.3], [-4.57, 1.6, 46.33], [-2.83, 3.1, 46.2], [-4.57, 1.66, 44.06], [-2.83, 6.92, 43.92], [-2.83, 3.22, 43.92], [-4.57, 4.79, 43.77], [-2.83, 3.34, 41.66], [-4.57, 1.2, 41.52], [-4.56, 4.9, 41.52], [-2.83, 6.47, 41.37], [-4.57, 5.01, 39.26], [-2.83, 2.88, 39.12], [-2.83, 6.58, 39.12], [-4.57, 0.74, 38.97], [-2.83, 6.69, 36.86], [-4.57, 4.56, 36.72], [-4.56, 0.86, 36.72], [-2.83, 2.42, 36.57], [-4.57, 0.97, 34.46], [-2.83, 6.24, 34.32], [-2.83, 2.53, 34.32], [-4.57, 4.1, 34.17], [-2.83, 2.65, 32.06], [-4.57, 0.51, 31.92], [-4.56, 4.21, 31.92], [-2.83, 5.78, 31.77], [-4.5, 4.31, 29.66], [-2.89, 2.21, 29.47], [-2.78, 5.74, 29.59], [-4.67, 0.17, 29.3], [-2.8, 5.99, 27.39], [-1.02, 4.13, 26.96], [-1.08, 0.19, 27.46], [-2.82, 1.64, 26.86]], "relaxed_positions_A": [[-1.66, 3.58, 7.14], [-1.65, 0.12, 7.14], [-2.44, 5.55, 7.82], [-4.78, 1.85, 7.87], [-5.34, 0.09, 8.14], [-5.34, 3.61, 8.14], [-0.23, 5.55, 8.09], [-2.57, 1.85, 8.2], [-3.71, 4.0, 9.08], [-3.7, 7.11, 9.08], [-1.05, 3.39, 9.68], [-1.05, 0.31, 9.69], [-5.1, 5.55, 10.42], [-3.04, 1.85, 10.58], [-2.61, 0.01, 10.67], [-2.61, 3.69, 10.67], [-2.19, 5.55, 10.76], [-0.04, 1.85, 10.98], [-4.12, 4.01, 11.79], [-4.12, 7.09, 11.79], [-1.54, 3.39, 12.24], [-1.54, 0.32, 12.25], [-2.66, 5.55, 13.11], [-4.82, 1.85, 13.24], [-5.21, 0.0, 13.33], [-5.21, 3.7, 13.33], [-0.4, 5.55, 13.41], [-2.56, 1.85, 13.54], [-3.73, 4.0, 14.46], [-3.73, 7.1, 14.46], [-1.12, 3.4, 14.83], [-1.12, 0.3, 14.83], [-5.16, 5.55, 15.75], [-3.0, 1.85, 15.88], [-2.61, 0.0, 15.96], [-2.61, 3.7, 15.96], [-2.21, 5.55, 16.05], [-0.05, 1.85, 16.18], [-4.1, 4.0, 17.09], [-4.1, 7.1, 17.09], [-1.49, 3.4, 17.47], [-1.49, 0.3, 17.47], [-2.66, 5.55, 18.39], [-4.82, 1.85, 18.52], [-5.21, 0.0, 18.6], [-5.21, 3.7, 18.6], [-0.4, 5.55, 18.69], [-2.56, 1.85, 18.82], [-3.69, 4.0, 19.71], [-3.71, 7.1, 19.72], [-1.09, 3.42, 20.17], [-1.1, 0.28, 20.18], [-5.19, 5.55, 20.97], [-2.96, 1.84, 21.16], [-2.61, 7.41, 21.28], [-2.58, 3.69, 21.29], [-2.19, 5.56, 21.39], [-0.11, 1.84, 21.59], [-4.13, 3.99, 22.24], [-4.13, 7.11, 22.3], [-1.52, 3.43, 22.95], [-1.54, 0.27, 23.04], [-2.66, 5.58, 23.72], [-4.97, 1.86, 23.82], [-5.19, 7.31, 23.75], [-5.11, 3.76, 23.71], [-0.45, 5.54, 24.21], [-2.8, 1.78, 24.58], [-3.67, 3.89, 24.84], [-3.9, 7.19, 24.96], [-6.87, 3.58, 7.14], [-6.87, 0.12, 7.14], [-7.66, 5.55, 7.82], [-9.99, 1.85, 7.87], [-0.12, 0.09, 8.14], [-0.12, 3.61, 8.14], [-5.45, 5.55, 8.09], [-7.78, 1.85, 8.2], [-8.92, 4.0, 9.08], [-8.92, 7.11, 9.08], [-6.27, 3.39, 9.68], [-6.27, 0.31, 9.69], [-10.32, 5.55, 10.42], [-8.26, 1.85, 10.58], [-7.82, 0.01, 10.67], [-7.82, 3.69, 10.67], [-7.4, 5.55, 10.76], [-5.26, 1.85, 10.98], [-9.33, 4.01, 11.79], [-9.33, 7.09, 11.79], [-6.75, 3.39, 12.24], [-6.75, 0.32, 12.25], [-7.87, 5.55, 13.11], [-10.03, 1.85, 13.24], [0.0, 0.0, 13.33], [0.0, 3.7, 13.33], [-5.61, 5.55, 13.41], [-7.77, 1.85, 13.54], [-8.94, 4.0, 14.46], [-8.94, 7.1, 14.46], [-6.33, 3.4, 14.83], [-6.33, 0.3, 14.83], [-10.38, 5.55, 15.75], [-8.22, 1.85, 15.88], [-7.82, 0.0, 15.96], [-7.82, 3.7, 15.96], [-7.42, 5.55, 16.05], [-5.26, 1.85, 16.18], [-9.31, 4.0, 17.09], [-9.31, 7.1, 17.09], [-6.7, 3.4, 17.47], [-6.7, 0.3, 17.47], [-7.87, 5.55, 18.39], [-10.03, 1.85, 18.52], [0.0, 0.0, 18.6], [0.0, 3.7, 18.6], [-5.61, 5.55, 18.69], [-7.77, 1.85, 18.82], [-8.92, 4.0, 19.7], [-8.93, 7.1, 19.72], [-6.33, 3.4, 20.14], [-6.33, 0.3, 20.14], [-10.38, 5.55, 20.95], [-8.26, 1.85, 21.14], [-7.84, 0.02, 21.27], [-7.84, 3.68, 21.26], [-7.45, 5.56, 21.31], [-5.26, 1.85, 21.48], [-9.37, 4.01, 22.29], [-9.37, 7.08, 22.35], [-6.74, 3.4, 22.83], [-6.75, 0.29, 22.85], [-7.87, 5.57, 23.64], [-10.11, 1.85, 23.9], [-10.27, 7.35, 23.92], [-10.3, 3.76, 23.8], [-5.66, 5.51, 23.89], [-7.75, 1.89, 24.44], [-8.84, 3.92, 24.87], [-8.72, 7.24, 24.96], [-8.05, 5.8, 48.74], [-6.31, 3.43, 48.91], [-6.28, 7.19, 48.54], [-8.06, 1.47, 48.53], [-6.3, 7.35, 46.48], [-8.03, 5.19, 46.35], [-8.04, 1.62, 46.38], [-6.3, 3.11, 46.25], [-8.04, 1.67, 44.11], [-6.3, 6.94, 43.96], [-6.3, 3.23, 43.96], [-8.04, 4.8, 43.82], [-6.3, 3.35, 41.71], [-8.04, 1.21, 41.56], [-8.04, 4.91, 41.56], [-6.3, 6.48, 41.42], [-8.04, 5.03, 39.31], [-6.3, 2.89, 39.16], [-6.3, 6.59, 39.16], [-8.04, 0.76, 39.02], [-6.3, 6.71, 36.91], [-8.04, 4.57, 36.76], [-8.04, 0.87, 36.76], [-6.3, 2.43, 36.62], [-8.04, 0.98, 34.51], [-6.3, 6.25, 34.36], [-6.3, 2.55, 34.36], [-8.04, 4.11, 34.22], [-6.3, 2.66, 32.11], [-8.04, 0.52, 31.96], [-8.04, 4.23, 31.96], [-6.3, 5.79, 31.82], [-8.11, 4.37, 29.7], [-6.34, 2.26, 29.44], [-6.23, 6.0, 29.49], [-8.05, 0.1, 29.4], [-6.13, 5.97, 27.38], [-4.59, 3.94, 27.01], [-4.35, 7.31, 27.18], [-6.87, 1.88, 26.62], [-1.1, 5.8, 48.74], [-9.79, 3.43, 48.91], [-9.75, 7.19, 48.54], [-1.11, 1.47, 48.53], [-9.77, 7.35, 46.48], [-1.08, 5.19, 46.35], [-1.09, 1.62, 46.38], [-9.78, 3.11, 46.25], [-1.09, 1.67, 44.11], [-9.78, 6.94, 43.96], [-9.78, 3.23, 43.96], [-1.09, 4.8, 43.82], [-9.78, 3.35, 41.71], [-1.09, 1.21, 41.56], [-1.09, 4.91, 41.56], [-9.78, 6.48, 41.42], [-1.09, 5.03, 39.31], [-9.78, 2.89, 39.16], [-9.78, 6.59, 39.16], [-1.09, 0.76, 39.02], [-9.78, 6.71, 36.91], [-1.09, 4.57, 36.76], [-1.09, 0.87, 36.76], [-9.78, 2.43, 36.62], [-1.09, 0.98, 34.51], [-9.78, 6.25, 34.36], [-9.78, 2.55, 34.36], [-1.09, 4.11, 34.22], [-9.78, 2.66, 32.11], [-1.09, 0.52, 31.96], [-1.09, 4.23, 31.96], [-9.78, 5.79, 31.82], [-1.15, 4.32, 29.71], [-9.8, 2.34, 29.6], [-9.66, 5.9, 29.62], [-1.16, 0.15, 29.52], [-9.91, 6.1, 27.5], [-8.06, 4.2, 27.08], [-8.32, 0.35, 27.22], [-9.94, 1.65, 27.26], [-4.57, 5.8, 48.74], [-2.83, 3.43, 48.91], [-2.8, 7.19, 48.54], [-4.59, 1.47, 48.53], [-2.82, 7.35, 46.48], [-4.55, 5.19, 46.35], [-4.56, 1.62, 46.38], [-2.83, 3.11, 46.25], [-4.56, 1.67, 44.11], [-2.82, 6.94, 43.96], [-2.82, 3.23, 43.96], [-4.56, 4.8, 43.82], [-2.82, 3.35, 41.71], [-4.56, 1.21, 41.56], [-4.56, 4.91, 41.56], [-2.82, 6.48, 41.42], [-4.56, 5.03, 39.31], [-2.82, 2.89, 39.16], [-2.82, 6.59, 39.16], [-4.56, 0.76, 39.02], [-2.82, 6.71, 36.91], [-4.56, 4.57, 36.76], [-4.56, 0.87, 36.76], [-2.82, 2.43, 36.62], [-4.56, 0.98, 34.51], [-2.82, 6.25, 34.36], [-2.82, 2.55, 34.36], [-4.56, 4.11, 34.22], [-2.82, 2.66, 32.11], [-4.56, 0.52, 31.96], [-4.56, 4.23, 31.96], [-2.82, 5.79, 31.82], [-4.53, 4.33, 29.7], [-2.86, 2.24, 29.52], [-2.79, 5.76, 29.64], [-4.63, 0.13, 29.36], [-2.79, 5.98, 27.44], [-1.01, 4.15, 27.0], [-1.06, 0.2, 27.51], [-2.81, 1.62, 26.91]], "largest_force_eV_per_A": 0.01}, "notes_on_the_results": {"warnings": ["In the slab of SrZrN₂, the elements' potentials have shifted from the bulk's by amounts that differ by 0.26 eV, and their mean places its edges."]}, "run_times": ["structure search with the learned potential PET-MAD and D3 (260 atoms): 366 s on 16 vCPUs (Intel Xeon).", "r²SCAN+rVV10 potentials and edges of a bulk crystal in our DFT code (20 atoms): 5 s on 16 vCPUs (AMD EPYC).", "HSE06 band edges of a bulk crystal in our DFT code (20 atoms): 28 s on 16 vCPUs (AMD EPYC).", "r²SCAN+rVV10 potentials and edges of a bulk crystal in our DFT code (4 atoms): 5 s on 16 vCPUs (AMD EPYC).", "HSE06 band edges of a bulk crystal in our DFT code (4 atoms): 13 s on 16 vCPUs (AMD EPYC).", "r²SCAN+rVV10 relaxation of a slab in our DFT code, 3 runs (140 to 260 atoms): 345 to 4,521 s each on 16 vCPUs (AMD EPYC, Intel Xeon).", "r²SCAN+rVV10 single point of a slab in our DFT code, 2 runs (140 to 260 atoms): 110 to 3,600 s each on 16 vCPUs (AMD EPYC, Intel Xeon).", "r²SCAN+rVV10 relaxation of a slab in our DFT code (120 atoms): 167 s on 16 vCPUs (Intel Xeon).", "r²SCAN+rVV10 single point of a slab in our DFT code (120 atoms): 88 s on 16 vCPUs (Intel Xeon)."]}